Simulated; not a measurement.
{"formula": "Y4N2Te3", "space_group": "Pnna", "property": "band gap", "method": {"name": "HSE06, without phonons or spin–orbit coupling, but for the values that name the coupling", "program": "our DFT code", "known_error": "In our tests on 150 semiconductors to which it gave 1 to 4 eV, HSE06 missed the measured gap by 0.3 eV on average, and was up to about 1 eV too narrow in ionic ones."}, "notes": ["HSE06's band edges were sought on its k-mesh, at points where the ground state's bands lie at or near their edges, and where its own levels pointed to a narrower gap. So a place that symmetry doesn't fix is usually taken from those bands, and is only rough.", "The change that spin–orbit coupling makes to the gap is from HSE06 made self-consistent with it.", "In our tests on 16 gaps under 4 eV, HSE06 with the coupling was 0.2 eV narrower than measured on average, and it can be 1 eV narrower in an ionic crystal.", "Coordinates of k are in the reciprocal axes of the conventional cell."], "structure": {"cell": {"a": 7.246, "b": 11.605, "c": 11.001}, "sites": [["Y", "8e", 0.0238, 0.091, 0.1773], ["Y", "8e", 0.1648, 0.6531, 0.1182], ["N", "4c", 0.25, 0, 0.2746], ["N", "4d", 0.1556, 0.25, 0.25], ["Te", "4c", 0.25, 0, 0.6087], ["Te", "8e", 0.13, 0.1614, 0.9178]], "relaxed_in": "r²SCAN+rVV10", "starting_structure": "a guess, made by putting other elements into another crystal's structure, and relaxing or resizing it with learned potentials"}, "values": {"band_gap_eV": 2.23, "gap_type": "indirect", "valence_top_at": "Γ", "conduction_bottom_at": "near k = (0.27, 0.33, 0)", "least_direct_gap_eV": 2.33, "least_direct_gap_at": "near k = (0.2, 0, 0)", "band_gap_with_spin_orbit_eV": 2.12, "least_direct_gap_with_spin_orbit_eV": 2.24}, "ground_state": {"method": "r²SCAN+rVV10", "program": "our DFT code", "energy_above_hull_meV_per_atom": 1, "band_gap_eV": 1.83, "band_gap_with_spin_orbit_eV": 1.74, "magnetic_order": "none"}, "notes_on_the_results": {"notes": ["At their nearest, the two edges' k-points lie 0.29 Å⁻¹ apart.", "The remaining notes are on the crystal's structure and ground state.", "Only estimates put some other structures of this formula higher, so one may still be lower. They rest on stored DFT results in our DFT code's r²SCAN and VASP's r²SCAN+rVV10, shifted by a fit to the scale of our DFT code's r²SCAN+rVV10. Only the shift depends on structures that a learned potential relaxed."]}, "run_times": {"this_property": ["Our DFT code, HSE06 single point with band energies, 2 runs (36 atoms, 8 k-points): 49 s (bands at 6 k-points) and 55 s (bands at 2 k-points) on 32 vCPUs (Intel Xeon).", "Our DFT code, HSE06+SOC single point with band energies (36 atoms, 8 k-points, bands at 2 k-points): 11 min on 32 vCPUs (Intel Xeon).", "Together these used 6.6 vCPU-hours."]}}